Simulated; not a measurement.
{"formula": "NiPd2Pt", "space_group": "P4mm", "property": "Bader charges", "method": {"name": "r²SCAN, with Bader's analysis of the density", "program": "our DFT code", "known_error": "In our tests on over 100 crystals, our DFT code's and VASP's mean charges of an element differed by 0.01 e in the median, and by about 0.3 e at most, in perchlorates, where our DFT code's match a calculation with all the electrons."}, "notes": ["Sites are numbered by element in the order of the structure's list, and are given only where an element's atoms differ by 0.05 e or more.", "A Bader charge is not an oxidation state: in a salt it's usually smaller, and in an alloy it also counts how the atoms share the space.", "Our own script averages the atoms' charges, and gives any maximum of the density on a bond between two like atoms of a non-metal or metalloid to those atoms.", "Electrons between the atoms, as in an electride, count as an atom's unless the density has a maximum there.", "The values leave out spin–orbit coupling.", "The remaining notes are on the crystal's structure and ground state.", "r²SCAN can give a metal moments that are too large, or that the real one lacks, and can choose the wrong order."], "values": {"mean_charges_e": {"Ni": 0.43, "Pd": -0.07, "Pt": -0.29}, "charges_of_unlike_sites_e": {"Pd1": 0.02, "Pd2": -0.16}, "mean_basin_volumes_Å3": {"Ni": 10.0, "Pd": 14.9, "Pt": 16.3}}, "structure": {"cell": {"a": 2.743, "c": 7.466}, "sites": [["Ni", "1a", 0, 0, 0], ["Pd", "1a", 0, 0, 0.4996], ["Pd", "1b", 0.5, 0.5, 0.7702], ["Pt", "1b", 0.5, 0.5, 0.2275]], "relaxed_in": "r²SCAN", "starting_structure": "a guess, made by putting other elements into another crystal's structure, and relaxing or resizing it with learned potentials"}, "ground_state": {"method": "r²SCAN", "program": "our DFT code", "energy_above_hull_meV_per_atom": 0, "magnetic_order": "ferromagnetic"}, "run_times": {"this_property": ["Our DFT code, r²SCAN single point with Bader charges (4 atoms, 3,888 k-points, spin-polarised): 2.8 min on 4 vCPUs (AMD EPYC)."]}}